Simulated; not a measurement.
{"formula": "Ba3GaO", "space_group": "Pnma", "property": "orbital make-up of the electronic states", "method": {"name": "r²SCAN+rVV10, with Löwdin's projections of the states", "program": "our DFT code", "known_error": "In our tests on 61 crystals, our DFT code and VASP agreed within 0.05 eV on a centre and 1 point on a share nine times in ten, but another choice of orbitals often changes a share by 10 to 60% of itself, and typically moves a centre by 0.1 eV, or by 0.3 for an early metal's d and 0.7 for a metal's p."}, "notes": ["Our DFT code projects the states on free atoms' orbitals, made orthogonal by Löwdin's method, and our own script averages over energy, so counts and shares are approximate.", "A shell's centre is the mean energy of the middle 80% of its filled states, over all its element's atoms, and its marks are the means around their 10% and 90% points. Its count includes its share of the bonds, so a formally empty shell has one too.", "What a shell has below the lowest energy that is counted, as in the 2s bands of N, O and F, is left out, so its count can be short.", "Energies are from the Fermi level, and states are counted down to −12 eV, or −17 for Ba 5p and Ga 4s. A shell may have gaps between its marks, so its centre is a mean and needn't be a level. Weight in a distant band can pull a mark far out, and the centre too.", "Densities of states are of both spins, and are converged to about 5%, except beside narrow peaks and in dips. Those at the Fermi level are averaged over about 0.1 eV, so beside a steep edge they take in its tail.", "The rest of the states lies in shells that aren't named, such as most elements' outer s, or in no orbital, as between the atoms. Most metals' empty p shells aren't projected on, so their neighbours' counts and shares take in part of that weight.", "The empty d shell of Ba is projected on for the shares, and not for the counts.", "The d shell of Ba is wide enough to take in part of the neighbours' states, so its weight at the Fermi level can be too high.", "These states are calculated without spin–orbit coupling, which would split Ba 5p."], "structure": {"cell": {"a": 7.641, "b": 10.701, "c": 7.594}, "sites": [["Ba", "4c", 0.005, 0.25, 0.072], ["Ba", "8d", 0.2369, 0.0361, 0.7352], ["Ga", "4c", 0.4851, 0.25, 0.9916], ["O", "4a", 0, 0, 0]], "relaxed_in": "r²SCAN+rVV10", "starting_structure": "a guess, made by putting other elements into another crystal's structure, and relaxing or resizing it with learned potentials"}, "values": {"filled_shells": {"Ba 5p": {"electrons_per_atom": 5.9, "centre_eV": -13.8, "lower_mark_eV": -14.4, "upper_mark_eV": -13.4}, "Ga 4s": {"electrons_per_atom": 1.6, "centre_eV": -5.22, "lower_mark_eV": -5.4, "upper_mark_eV": -5.1}, "Ga 4p": {"electrons_per_atom": 3.2, "centre_eV": -0.55, "lower_mark_eV": -1.1, "upper_mark_eV": -0.1}, "O 2p": {"electrons_per_atom": 5.3, "centre_eV": -3.49, "lower_mark_eV": -4.1, "upper_mark_eV": -2.9}}, "states_at_the_fermi_level_per_eV_per_atom": 0.85, "mean_states_per_eV_per_atom_in_ranges_from_the_fermi_level": {"−1.5 to 0 eV": 0.66, "−0.3 to 0 eV": 0.97, "0 to 0.3 eV": 0.58, "0 to 1.5 eV": 0.41}, "shares_at_the_fermi_level_percent": {"Ga 4p": 46, "Ba 5d": 46, "the rest": 8}, "states_at_the_fermi_level_per_eV_per_atom_of_its_element": {"Ba 5d": 0.64, "Ga 4s": 0.018, "Ga 4p": 1.96, "O 2p": 0.018}}, "ground_state": {"method": "r²SCAN+rVV10", "program": "our DFT code", "energy_above_hull_meV_per_atom": 0, "magnetic_order": "none"}, "notes_on_the_results": {"notes": ["Within 1.5 eV of the Fermi level the density of states, per eV and atom and averaged over about 0.1 eV, is highest (0.98) at −0.25 eV. It stays above half of that from −1.18 to +0.18 eV. Within 1.5 eV of the Fermi level it is lowest (0.060) at +0.55 eV."]}, "run_times": {"this_property": ["Our DFT code, r²SCAN+rVV10 single point with density of states, 2 runs (20 atoms, 100 k-points, 486-point k-mesh for the density of states): 74 to 94 s each on 16 vCPUs (AMD EPYC).", "Of these, the runs added for the analysis of the shells (methods run: r²SCAN+rVV10) used 20 vCPU-minutes.", "Of these, the runs added for the analysis of the Fermi level (methods run: r²SCAN+rVV10) used 25 vCPU-minutes.", "A calculation may also rest on runs that weren't added for it."]}}